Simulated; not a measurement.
{"material": "Pm-3m CuAu₃(110) on Fd-3m La₂Zr₂O₇(110)", "family": "metals on semiconductors and insulators", "design": {"substrate": "La2Zr2O7", "film": "CuAu3", "fit": 1}, "method": "One abrupt interface between two stoichiometric slabs in vacuum, at 0 K, with the film strained to the substrate. Indices are on the axes of each space group's standard setting. Each crystal was relaxed beforehand in r²SCAN+rVV10 in VASP. The learned potential PET-MAD ranked its faces and endings, and with D3 chose the arrangement, and but for magnetic metals and some other magnets set the film's thinning and inner displacements and each slab's far face, which DFT holds as they are. r²SCAN+rVV10 in our DFT code (PAW, 480 eV, dipole correction) relaxed up to 6 Å on each side of the interface, and the same atoms of each slab alone, for up to three pairs of endings. The values are those of the pair with the highest work of separation less the cost of its two cuts, which is the potential's less what the bare slabs gain in DFT. Band edges are those of the unstrained bulk crystals in HSE06, plus any spin–orbit shift from r²SCAN in VASP, lined up by the atoms' potentials in each slab's middle, and followed to the interface along any field there.", "check_against_measurements": {"summary": "The barriers were compared with published measurements on 249 pairs, whatever face was measured and with a pair's two barriers related by its measured gap, and were 0.45 eV off for electrons and 0.53 for holes (root mean square), with the largest misses on wide gaps. Their differences between two substrates under one metal beat predicting none, though for electrons only narrowly without the gaps of over 5 eV, but those between two metals on one substrate didn't: they were 0.44 eV off against 0.38, though 70% of those measured at 0.2 eV or more had the right sign. The works were compared with those of 62 pairs, mostly from liquid drops on ceramics or glass and then raised by 28% (the median by which the solid metals' calculated surface energies exceed their liquids' measured surface tensions), and were 0.76 J/m² too high on average, most of all on nitrides, SiC and diamond, and their differences were worse than predicting none (1.04 against 0.54 J/m²). The dipole is unchecked. Where two metals' barriers were calculated to differ by 0.65 eV or more, the measured difference was typically a third of that, so a ranking of metals is the calculation's, and may not hold in real contacts. The 25 electron barriers that were calculated at 0.6 eV or less, with 1.5 eV or more for holes, were 0.5 eV too low on average. About a fifth of the library was added after this comparison: most of its magnets, ordered alloys and semimetals, every crystal of over 24 atoms, and those with Pr, Nd or a noble gas. Eleven electron barriers with those metals, seven of them Cr's, were then 0.77 eV off, or 0.43 without Cr on BN, which was 2.2 eV too low. Three more were stopped unfinished.", "properties": {"electron barrier": {"bar": "missed, with an error in a change of substrate of 0.63 eV, against a bar of 0.40 and 1.31 for predicting no change", "least_change_taken_as_resolved": "0.65 eV"}, "hole barrier": {"bar": "missed, with an error in a change of substrate of 0.80 eV, against a bar of 0.40 and 1.71 for predicting no change", "least_change_taken_as_resolved": "0.8 eV"}}, "failed": {"a barrier's change between two metals on one substrate": "an error of 0.44 eV, against a bar of 0.40 and 0.38 for predicting no change", "work of separation": "an error in a change of 1.04 J/m², against a bar of 0.45 and 0.54 for predicting no change"}}, "known_limit": "Against measurements of liquid metals on crystals with a gap, this method's works of separation did worse than predicting no change. They are those of ideal, clean faces, and can be many times the measured ones, above all on diamond, SiC and nitrides. Our DFT code often warns that a k-mesh, which is shifted off Γ, lacks the crystal's symmetry. For 107 bulk crystals with that warning, the HSE06 gaps were within 0.1 eV of VASP's. Its effect on the slabs is untested.", "warnings": ["Nothing tests how far the two crystals would react in time, or whether this interface could be grown. Other faces, endings or oxygen contents can give very different values."], "caution": "Some of these results are doubtful; see the notes after them.", "substrate": {"formula": "La2Zr2O7", "space_group": "Fd-3m", "lattice_lengths_A": [10.784, 10.784, 10.784], "face": "(110)", "cells_in_the_ending": 1, "outer_planes_before_relaxing": "O₂, LaZr at 0.3 Å, O₂ at 0.7 Å, La₂Zr₂O₆ at 2.2 Å (the cut goes through a plane of O₄, and leaves it partly filled, with O₂)", "on_the_relaxed_bare_face": "each element's outermost atom lies at a depth of 0.0 Å for O, 0.2 Å for La and 0.3 Å for Zr", "hse06_gap_eV": 5.55, "r2scan_rvv10_gap_without_spin_orbit_coupling_eV": 4.49, "spin_orbit_coupling_included": true, "bare_ionisation_energy_eV": 6.64, "bare_electron_affinity_eV": 1.1}, "film": {"formula": "CuAu3", "space_group": "Pm-3m", "lattice_lengths_A": [3.999, 3.999, 3.999], "face": "(110)", "cells_in_the_ending": 1, "outer_planes_before_relaxing": "CuAu, Au₂ at 1.4 Å, CuAu at 2.8 Å", "on_the_relaxed_bare_face": "each element's outermost atom lies at a depth of 0.0 Å for Au and 0.2 Å for Cu", "note": "The lattice lengths are the unstrained crystal's, and the bare levels the strained film's.", "bare_work_function_eV": 4.73}, "fit": "4 cells of CuAu₃(110) on 1 of La₂Zr₂O₇(110), with [001] along [1-10], in 82.2 Å² and 190 atoms; the film is strained by −4.7% and −4.7% in the plane and +7.6% along its normal", "values": {"electron_barrier_eV": 2.19, "hole_barrier_eV": 3.36, "work_of_separation_J_per_m2": 0.94, "shortest_distance_across_A": 1.93, "interface_dipole_eV": 1.44}, "standard_errors": {}, "definitions": {"electron_barrier_eV": "The substrate's conduction edge less the Fermi level.", "hole_barrier_eV": "The Fermi level less the substrate's valence edge.", "work_of_separation_J_per_m2": "The energy to part the interface into two relaxed slabs, with the film still strained.", "shortest_distance_across_A": "The shortest distance between an atom of the substrate and one of the film.", "interface_dipole_eV": "How far joining raises the film's levels against the substrate's, from where a common vacuum level puts them."}, "search": ["the learned potential PET-MAD, with D3's dispersion, relaxed 32 placings of 3 pairs of endings, and has a work of separation of 0.98 J/m² for this one", "La₂Zr₂O₇ ends, before relaxing and in one cell of its face, in O₂, LaZr at 0.3 Å, O₂ at 0.7 Å, La₂Zr₂O₆ at 2.2 Å (the cut goes through a plane of O₄, and leaves it partly filled, with O₂)", "CuAu₃ ends, before relaxing and in one cell of its face, in CuAu, Au₂ at 1.4 Å, CuAu at 2.8 Å"], "other_endings": ["in the same DFT with CuAu₃ ending in Au₂, CuAu at 1.4 Å, Au₂ at 2.8 Å, which ranks 0.17 J/m² behind: electron barrier 2.63 eV, hole barrier 2.92 eV, dipole +1.42 eV and work of separation 0.77 J/m², with a bare work function of 5.14 eV for CuAu₃ and Au–O nearest across (its joined cell's furthest atom, of Cu, moved 1.37 Å; less sure, for a rearranged joined cell)", "in the same DFT with CuAu₃ ending in Au, CuAu at 1.4 Å, Au₂ at 2.8 Å (the cut goes through a plane of Au₂, and leaves it partly filled, with Au), which ranks 0.18 J/m² behind: electron barrier 2.30 eV, hole barrier 3.24 eV, dipole +1.54 eV and work of separation 0.85 J/m², with a bare work function of 4.94 eV for CuAu₃ and Au–O nearest across (its joined cell's furthest atom, of Au, moved 0.47 Å)"], "bonding": "shortest distance across 1.93 Å (Cu–O, the film's atom first); contacts within 1.17 times their covalent radii and 0.7 Å of both atoms' shortest: Cu–O 2.4 per nm² at 1.93 Å, Au–La 1.2 per nm² at 3.33 Å, Au–Zr 1.2 per nm² at 3.36 Å", "structure": {"cell_A": [[7.625, 0.0, 0.0], [0.0, 10.784, 0.0], [0.0, 0.0, 48.0]], "symbols": "O O La Zr O O La La Zr Zr O O O O O O O O O O La La Zr Zr O O O O La La Zr Zr O O O O O O O O O O La La Zr Zr O O O O La La Zr Zr O O O O O O O O O O La La Zr Zr O O O O La La Zr Zr O O O O O O O O O O La La Zr Zr O O O O La La Zr Zr O O O O O O O O La Zr O O Au Au Cu Au Au Au Cu Au Au Au Cu Au Au Au Cu Au Au Au Cu Au Au Au Cu Au Au Au Cu Au Au Au Cu Au Au Au Cu Au Au Au Cu Au Au Au Cu Au Au Au Cu Au Au Au Cu Au Au Au Cu Au Au Au Cu Au Au Au Cu Au Au Au Cu Au Au Au Cu Au Au Au Cu Au Au Au Cu Au", "substrate_atoms": 110, "positions_from_the_learned_potential_A": [[5.93, 8.13, 6.58], [1.7, 8.14, 6.58], [3.81, 9.62, 6.81], [7.62, 9.26, 6.9], [1.49, 0.01, 7.13], [6.13, 0.01, 7.13], [1.93, 6.74, 8.58], [5.7, 6.74, 8.58], [1.81, 1.2, 8.75], [5.82, 1.2, 8.75], [3.81, 8.34, 8.62], [0.0, 5.55, 8.73], [0.0, 2.13, 8.67], [3.81, 0.68, 8.45], [0.0, 8.57, 8.74], [3.81, 5.23, 8.66], [1.6, 10.75, 10.27], [2.25, 2.71, 10.12], [5.37, 2.71, 10.12], [6.03, 10.75, 10.27], [7.62, 4.05, 10.43], [3.81, 9.31, 10.66], [7.62, 9.36, 10.65], [3.81, 4.12, 10.43], [6.03, 8.11, 10.91], [5.38, 5.39, 10.94], [2.24, 5.39, 10.93], [1.6, 8.11, 10.91], [5.72, 1.35, 12.47], [1.91, 1.35, 12.47], [5.72, 6.74, 12.47], [1.91, 6.74, 12.47], [0.0, 2.7, 12.47], [3.81, 0.0, 12.47], [3.81, 7.63, 12.47], [0.0, 5.85, 12.47], [3.81, 3.16, 12.47], [0.0, 10.32, 12.47], [5.39, 5.39, 14.05], [6.05, 8.09, 14.05], [1.58, 8.09, 14.05], [2.23, 5.39, 14.05], [3.81, 9.44, 14.38], [0.0, 4.04, 14.38], [3.81, 4.04, 14.38], [0.0, 9.44, 14.38], [2.23, 2.7, 14.7], [1.58, 0.0, 14.7], [6.05, 0.0, 14.7], [5.39, 2.7, 14.7], [1.91, 6.74, 16.28], [5.72, 6.74, 16.28], [1.91, 1.35, 16.28], [5.72, 1.35, 16.28], [3.81, 8.09, 16.28], [0.0, 5.39, 16.28], [0.0, 2.23, 16.28], [3.81, 0.46, 16.28], [0.0, 8.55, 16.28], [3.81, 4.93, 16.28], [1.58, 0.0, 17.86], [2.23, 2.7, 17.86], [5.39, 2.7, 17.86], [6.05, 0.0, 17.86], [0.0, 4.04, 18.19], [3.81, 9.44, 18.19], [0.0, 9.44, 18.19], [3.81, 4.04, 18.19], [6.05, 8.09, 18.52], [5.39, 5.39, 18.52], [2.23, 5.39, 18.52], [1.58, 8.09, 18.52], [5.72, 1.35, 20.1], [1.91, 1.35, 20.1], [5.72, 6.74, 20.1], [1.91, 6.74, 20.1], [0.0, 2.7, 20.1], [3.81, 0.0, 20.1], [3.81, 7.63, 20.1], [0.0, 5.85, 20.1], [3.81, 3.16, 20.1], [0.0, 10.32, 20.1], [5.38, 5.4, 21.63], [6.05, 8.11, 21.65], [1.58, 8.11, 21.65], [2.25, 5.4, 21.64], [3.82, 9.28, 21.89], [7.62, 4.08, 22.1], [3.81, 4.12, 22.1], [7.63, 9.37, 21.97], [2.23, 2.73, 22.38], [1.62, 10.77, 22.3], [6.0, 10.77, 22.3], [5.4, 2.73, 22.38], [1.95, 6.68, 24.01], [5.68, 6.67, 24.02], [1.82, 1.27, 23.78], [5.81, 1.27, 23.79], [3.82, 8.25, 23.9], [0.0, 5.53, 23.83], [0.0, 2.18, 23.9], [3.81, 0.85, 24.17], [7.62, 8.58, 23.9], [3.81, 5.17, 23.89], [1.48, 10.74, 25.31], [6.15, 10.74, 25.31], [3.81, 9.69, 25.72], [0.0, 9.31, 25.77], [5.88, 8.12, 25.98], [1.74, 8.12, 25.98], [7.62, 9.66, 41.42], [0.0, 1.63, 41.42], [5.72, 2.95, 40.01], [5.72, 0.25, 39.94], [0.0, 1.6, 38.38], [7.62, 9.69, 38.37], [5.72, 0.26, 36.86], [5.72, 2.95, 36.86], [7.62, 9.69, 35.33], [7.62, 1.6, 35.33], [5.72, 2.95, 33.81], [5.72, 0.25, 33.81], [7.62, 1.6, 32.31], [7.62, 9.69, 32.25], [5.71, 0.23, 30.75], [5.7, 2.96, 30.81], [0.0, 9.64, 29.11], [7.62, 1.57, 29.34], [5.73, 2.95, 28.02], [5.76, 0.38, 27.76], [7.62, 4.27, 41.42], [0.0, 7.02, 41.42], [5.72, 8.34, 40.01], [5.72, 5.64, 39.94], [0.0, 6.99, 38.38], [7.62, 4.3, 38.37], [5.72, 5.65, 36.86], [5.72, 8.34, 36.86], [7.62, 4.3, 35.33], [7.62, 6.99, 35.33], [5.72, 8.34, 33.81], [5.72, 5.65, 33.81], [7.62, 7.01, 32.28], [7.62, 4.31, 32.29], [5.7, 5.65, 30.78], [5.71, 8.34, 30.7], [7.62, 4.27, 29.23], [7.62, 6.91, 29.22], [5.74, 8.2, 27.9], [5.73, 5.51, 27.63], [3.81, 9.66, 41.42], [3.81, 1.63, 41.42], [1.9, 2.95, 40.01], [1.91, 0.25, 39.94], [3.81, 1.6, 38.38], [3.81, 9.69, 38.37], [1.9, 0.26, 36.86], [1.91, 2.95, 36.86], [3.81, 9.69, 35.33], [3.81, 1.6, 35.33], [1.9, 2.95, 33.81], [1.9, 0.25, 33.81], [3.81, 1.59, 32.3], [3.81, 9.68, 32.26], [1.91, 0.23, 30.76], [1.92, 2.96, 30.81], [3.81, 9.66, 29.11], [3.81, 1.58, 29.24], [1.89, 2.95, 28.02], [1.86, 0.38, 27.76], [3.81, 4.27, 41.42], [3.81, 7.02, 41.42], [1.9, 8.34, 40.01], [1.91, 5.64, 39.94], [3.81, 6.99, 38.38], [3.81, 4.3, 38.37], [1.9, 5.65, 36.86], [1.91, 8.34, 36.86], [3.81, 4.3, 35.33], [3.81, 6.99, 35.33], [1.9, 8.34, 33.81], [1.9, 5.65, 33.81], [3.81, 7.0, 32.28], [3.81, 4.31, 32.3], [1.91, 5.65, 30.78], [1.91, 8.34, 30.7], [3.81, 4.28, 29.2], [3.81, 6.94, 29.16], [1.89, 8.2, 27.89], [1.89, 5.51, 27.63]], "relaxed_positions_A": [[5.93, 8.13, 6.58], [1.7, 8.14, 6.58], [3.81, 9.62, 6.81], [7.62, 9.26, 6.9], [1.49, 0.01, 7.13], [6.13, 0.01, 7.13], [1.93, 6.74, 8.58], [5.7, 6.74, 8.58], [1.81, 1.2, 8.75], [5.82, 1.2, 8.75], [3.81, 8.34, 8.62], [0.0, 5.55, 8.73], [0.0, 2.13, 8.67], [3.81, 0.68, 8.45], [0.0, 8.57, 8.74], [3.81, 5.23, 8.66], [1.6, 10.75, 10.27], [2.25, 2.71, 10.12], [5.37, 2.71, 10.12], [6.03, 10.75, 10.27], [7.62, 4.05, 10.43], [3.81, 9.31, 10.66], [7.62, 9.36, 10.65], [3.81, 4.12, 10.43], [6.03, 8.11, 10.91], [5.38, 5.39, 10.94], [2.24, 5.39, 10.93], [1.6, 8.11, 10.91], [5.72, 1.35, 12.47], [1.91, 1.35, 12.47], [5.72, 6.74, 12.47], [1.91, 6.74, 12.47], [0.0, 2.7, 12.47], [3.81, 0.0, 12.47], [3.81, 7.63, 12.47], [0.0, 5.85, 12.47], [3.81, 3.16, 12.47], [0.0, 10.32, 12.47], [5.39, 5.39, 14.05], [6.05, 8.09, 14.05], [1.58, 8.09, 14.05], [2.23, 5.39, 14.05], [3.81, 9.44, 14.38], [0.0, 4.04, 14.38], [3.81, 4.04, 14.38], [0.0, 9.44, 14.38], [2.23, 2.7, 14.7], [1.58, 0.0, 14.7], [6.05, 0.0, 14.7], [5.39, 2.7, 14.7], [1.91, 6.74, 16.28], [5.72, 6.74, 16.28], [1.91, 1.35, 16.28], [5.72, 1.35, 16.28], [3.81, 8.09, 16.28], [0.0, 5.39, 16.28], [0.0, 2.23, 16.28], [3.81, 0.46, 16.28], [0.0, 8.55, 16.28], [3.81, 4.93, 16.28], [1.58, 0.0, 17.86], [2.23, 2.7, 17.86], [5.39, 2.7, 17.86], [6.05, 0.0, 17.86], [0.0, 4.04, 18.19], [3.81, 9.44, 18.19], [0.0, 9.44, 18.19], [3.81, 4.04, 18.19], [6.05, 8.09, 18.52], [5.39, 5.39, 18.52], [2.23, 5.39, 18.52], [1.58, 8.09, 18.52], [5.72, 1.35, 20.1], [1.91, 1.35, 20.1], [5.72, 6.74, 20.1], [1.91, 6.74, 20.1], [0.0, 2.7, 20.1], [3.81, 0.0, 20.1], [3.81, 7.63, 20.1], [0.0, 5.85, 20.1], [3.81, 3.16, 20.1], [0.0, 10.32, 20.1], [5.38, 5.4, 21.64], [6.05, 8.11, 21.66], [1.58, 8.11, 21.66], [2.24, 5.4, 21.64], [3.81, 9.3, 21.91], [7.62, 4.08, 22.1], [3.81, 4.11, 22.11], [7.63, 9.37, 21.96], [2.23, 2.72, 22.38], [1.62, 10.76, 22.32], [6.01, 10.76, 22.32], [5.4, 2.72, 22.38], [1.94, 6.67, 24.0], [5.68, 6.67, 24.0], [1.82, 1.28, 23.8], [5.8, 1.28, 23.8], [3.81, 8.24, 23.91], [-0.0, 5.53, 23.83], [-0.0, 2.18, 23.91], [3.81, 0.82, 24.16], [7.62, 8.58, 23.89], [3.81, 5.15, 23.9], [1.48, 10.76, 25.36], [6.15, 10.76, 25.36], [3.81, 9.67, 25.72], [-0.0, 9.3, 25.75], [5.9, 8.11, 25.99], [1.73, 8.11, 25.99], [7.63, 9.66, 41.41], [0.0, 1.63, 41.41], [5.72, 2.95, 40.0], [5.72, 0.25, 39.93], [0.0, 1.6, 38.37], [7.62, 9.7, 38.37], [5.72, 0.26, 36.85], [5.72, 2.95, 36.85], [7.62, 9.69, 35.32], [7.62, 1.6, 35.32], [5.72, 2.95, 33.8], [5.72, 0.26, 33.8], [7.62, 1.61, 32.31], [7.62, 9.71, 32.22], [5.69, 0.22, 30.7], [5.7, 2.95, 30.8], [-0.0, 9.61, 29.09], [7.62, 1.55, 29.37], [5.74, 2.93, 28.0], [5.77, 0.36, 27.77], [7.63, 4.27, 41.41], [0.0, 7.02, 41.41], [5.72, 8.34, 40.0], [5.72, 5.65, 39.93], [0.0, 6.99, 38.37], [7.62, 4.3, 38.37], [5.72, 5.65, 36.85], [5.72, 8.34, 36.85], [7.62, 4.3, 35.32], [7.62, 7.0, 35.32], [5.72, 8.34, 33.8], [5.72, 5.65, 33.8], [7.62, 7.03, 32.27], [7.62, 4.33, 32.26], [5.7, 5.64, 30.76], [5.7, 8.34, 30.67], [7.62, 4.25, 29.24], [7.62, 6.89, 29.26], [5.75, 8.16, 27.91], [5.73, 5.5, 27.68], [3.81, 9.66, 41.41], [3.81, 1.63, 41.41], [1.91, 2.95, 40.0], [1.91, 0.25, 39.93], [3.81, 1.6, 38.37], [3.81, 9.7, 38.37], [1.9, 0.26, 36.85], [1.91, 2.95, 36.85], [3.81, 9.69, 35.32], [3.81, 1.6, 35.32], [1.9, 2.95, 33.8], [1.9, 0.26, 33.8], [3.81, 1.59, 32.29], [3.81, 9.69, 32.25], [1.93, 0.22, 30.7], [1.93, 2.95, 30.8], [3.81, 9.64, 29.05], [3.81, 1.57, 29.22], [1.89, 2.93, 28.0], [1.85, 0.36, 27.77], [3.81, 4.27, 41.41], [3.81, 7.02, 41.41], [1.91, 8.34, 40.0], [1.91, 5.65, 39.93], [3.81, 6.99, 38.37], [3.81, 4.3, 38.37], [1.9, 5.65, 36.85], [1.91, 8.34, 36.85], [3.81, 4.3, 35.32], [3.81, 7.0, 35.32], [1.9, 8.34, 33.8], [1.9, 5.65, 33.8], [3.81, 7.01, 32.27], [3.81, 4.31, 32.28], [1.92, 5.64, 30.76], [1.92, 8.34, 30.67], [3.81, 4.27, 29.22], [3.81, 6.92, 29.17], [1.88, 8.16, 27.91], [1.89, 5.5, 27.68]], "largest_force_eV_per_A": 0.015}, "notes_on_the_results": {"warnings": ["La₂Zr₂O₇'s bare levels, and so the dipole, are those of its partly filled plane, and may be far from a real surface's. So may the line-up, where the crystals hardly bond."]}, "run_times": ["structure search with the learned potential PET-MAD and D3 (190 atoms): 344 s on 16 vCPUs (Intel Xeon).", "r²SCAN+rVV10 potentials and edges of a bulk crystal in our DFT code (22 atoms): 9 s on 16 vCPUs (AMD EPYC).", "HSE06 band edges of a bulk crystal in our DFT code (22 atoms): 13 s on 60 vCPUs (AMD EPYC).", "r²SCAN+rVV10 relaxation of a slab in our DFT code, 7 runs (80 to 190 atoms): 71 to 1,461 s each on 16 vCPUs (AMD EPYC, Intel Xeon).", "r²SCAN+rVV10 single point of a slab in our DFT code, 3 runs (190 atoms): 395 to 487 s each on 60 vCPUs (AMD EPYC, Intel Xeon).", "r²SCAN+rVV10 single point of a slab in our DFT code, 4 runs (80 to 110 atoms): 118 to 231 s each on 16 vCPUs (AMD EPYC, Intel Xeon)."]}